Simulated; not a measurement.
{"reaction": "Ni(dmap)2 + CH3 → Ni(CH3N(CH3)CHCH(CH3)O)(dmap) + CH4", "what": "Abstraction in the gas: CH3 takes H from C.", "abbreviations": {"dmap": "1-dimethylamino-2-propoxide, C5H12NO"}, "about": "One reaction of two uncharged molecules in the gas. The first is a precursor for atomic layer or chemical vapour deposition, a fragment of one or the product of its earlier exchanges, and the other a co-reactant, etchant, by-product or radical that it may meet. Such reactions run where doses overlap, and are only analogues of those on a surface. The reaction was listed by rule, so the same pair may react faster in another way, and its molecules may never have been made. Each is taken as a monomer, though some, such as BH3 and many of Al's, dimerise. Formulas show which atoms are joined, and no multiple bonds.", "method": {"program": "PySCF 2.15.1, in Gaussian basis sets with density fitting. Elements beyond Kr have scalar-relativistic core potentials, and lighter ones no relativity.", "search": "The learned potential OrbMol-v2 searched each molecule's shapes, conformers and spins. It sought the path from random guesses with the bonds half made, and by drawing the free molecules together, and followed each saddle down on both sides. Isomers of one complex are taken to interconvert freely.", "structures": "The lowest few forms of each molecule and the lowest path's saddles were relaxed in ωB97X-D3(BJ), in def2-TZVP with def2-SVP on C and H. So were that path's intermediates, and the reactants' complex and the deepest one where the potential binds them by over 34 kJ/mol, in one whole spin. That functional also gave the harmonic vibrations (by finite differences), the dipoles, the Mayer bond orders and the Hirshfeld charges, whose free atoms are spherical, spin-restricted Hartree–Fock ones. A structure that is marked as repeated is ωB97X-V's instead, as are its vibrations.", "energies": "Single points on those structures in def2-TZVPD, with no counterpoise correction. ωB97M-V is the main method, and each molecule has the spin that is lowest in it. Open shells are unrestricted, and so is a singlet saddle, pair's complex or molecule with a partly filled d shell, where ωB97X-D3(BJ) finds that lower. Those states were tested for stability only in that functional, from which the others start. The d⁰ molecules of Cr, Ru and Os were tested too, unless a doubt says otherwise, but are taken as open shells only where all four functionals prefer that by 8 kJ/mol or more, since exact exchange favours it. Other singlet molecules are restricted and untested. r²SCAN has no exact exchange, and usually puts barriers too low. Spin–orbit coupling is left out, but for the levels of free O, OH and halogen atoms, which are from separate first-order PBE0 runs in our DFT code.", "thermal_terms": "Ideal gases at 1 bar, of rigid rotors with unscaled harmonic vibrations, each in one conformer. The entropy of modes under about 100 cm⁻¹ is damped by Grimme's formula. All the methods share these terms.", "rates": "Transition-state theory from the free reactants over each saddle, with Eckart's tunnelling. That is in series with their meeting, as hard spheres 5 Å across, and with the products' parting, by detailed balance with such a meeting (or for a single product, with its falling apart at kT/h). They're forward rates, in the limit of high pressure, with any complex in a steady state. An error of 10 kJ/mol changes one eightfold at 300 °C. The shared entropies' error can be tenfold too, and isn't in the spread."}, "known_errors": ["Against measurements on small molecules, ωB97M-V missed three of our five marks. Its reaction enthalpies are off by 7 kJ/mol on average (8%) in 27 cases with no transition metal, which passed, and by 20 (24%) in 14 with one, which missed. Its 16 rates of abstraction are off threefold on average, which passed. Its 12 other rates are off twentyfold, and their changes between like cases by 106%, which missed. The worst are its only two of transition metals: Ti(NMe2)4 with NH3 is ten million times too slow, for no known reason, and Fe(CO)4 with H2, which changes spin, 20,000 times too fast. Its 20 activation energies are off by 7 kJ/mol (42%), which missed. In that order CCSD(T), which lacks that Ti case, is off by 6%, 16%, elevenfold, eightfold and 21%. Four more cases have no calculated rate. Nearly all the rates are of silanes and germanes, and none is of Mo, W, Ru, Rh or Ir, nor of an exchange between centres, a silylation, an addition to an oxo or a transfer of O.", "In 47 random cases with a rate, most of them small, a separate search from other random starts gave one over ten times higher in 1 (2%), by 300,000 times, and over ten times lower in 2.", "DFT refines only the potential's lowest saddle for a stage, unless that fails. "], "molecules": {"Ni(dmap)2": {"spin": "singlet", "other_spins_over_it_kJ_mol": {"triplet": {"ωB97M-V": 12.9, "PW6B95-D3(BJ)": 12.9, "PBE0-D3(BJ)": 5.3, "r²SCAN-D4": 21.1}}, "reacting_bonds": ["C–H 1.10 Å, order 0.90"], "charges_e": ["Ni +0.17", "C -0.03"], "dipole_D": 0.41, "symmetry_number": 2}, "CH3": {"spin": "doublet", "dipole_D": 0.0, "symmetry_number": 6}, "Ni(CH3N(CH3)CHCH(CH3)O)(dmap)": {"repeated": "So it was repeated in ωB97X-V, which gave any structure and vibrations here. ", "spin": "doublet", "other_spins_over_it_kJ_mol": {"quartet": {"ωB97M-V": 34.9, "PW6B95-D3(BJ)": 42.8, "PBE0-D3(BJ)": 41.8, "r²SCAN-D4": 68.3}}, "charges_e": ["Ni +0.25"], "dipole_D": 1.57, "symmetry_number": 1}, "CH4": {"spin": "singlet", "reacting_bonds": ["C–H 1.10 Å, order 1.00"], "dipole_D": 0.0, "symmetry_number": 12}}, "reaction_enthalpy_at_298_K_kJ_mol": {"ωB97M-V": -49.6, "PW6B95-D3(BJ)": -67.0, "PBE0-D3(BJ)": -67.7, "r²SCAN-D4": -77.9, "range": "28.3 kJ/mol, 43% of their mean size", "signs": "agree"}, "of_which_zero_point_kJ_mol": -2.3, "reaction_entropy_at_298_K_J_mol_K": 30.7, "ωB97M-V_reaction_free_energy_at_1_bar_kJ_mol": {"100 °C": -60.5, "200 °C": -62.7, "300 °C": -64.7, "400 °C": -66.5}, "paths": [{"whole_spin": "doublet", "tries": 208, "path": "The lowest found. A lower one may exist.", "stages": [{"saddle_between": "the reactants' complex and the products' complex, by descents on the potential, whose saddle is like this one", "imaginary_mode_cm-1": "1764i", "enthalpy_over_the_free_reactants_at_298_K_kJ_mol": {"ωB97M-V": 45.6, "PW6B95-D3(BJ)": 33.8, "PBE0-D3(BJ)": 28.5, "r²SCAN-D4": 25.6, "range": "20.0 kJ/mol, 60% of their mean size", "signs": "agree"}, "of_which_zero_point_kJ_mol": -3.4, "entropy_at_298_K_J_mol_K": -130.1, "parting": ["C–H 1.31 Å, order 0.50"], "forming": ["C–H 1.40 Å, order 0.54"], "charge_on_the_first_reactants_atoms_e": 0.04, "spin_on_them": 0.5, "structure_Å": "Ni 0.00 0.00 0.00; C -0.12 -0.77 -3.97; H 0.62 -0.63 -4.77; H -0.91 -0.01 -4.08; H -0.59 -1.76 -4.09; C 0.51 -0.67 -2.59; H 1.32 -1.44 -2.53; O -0.43 -0.86 -1.57; C 1.13 0.70 -2.36; H 0.45 1.51 -2.66; H 2.20 0.85 -3.11; N 1.49 0.87 -0.95; C 2.69 0.11 -0.56; H 2.81 0.19 0.53; H 2.57 -0.94 -0.84; H 3.59 0.52 -1.07; C 1.65 2.29 -0.59; H 0.74 2.84 -0.84; H 1.81 2.35 0.50; H 2.51 2.73 -1.13; C -0.23 1.22 3.85; H -0.78 2.13 3.55; H 0.79 1.53 4.13; H -0.72 0.78 4.74; C -0.16 0.24 2.69; H 0.39 -0.66 3.05; O 0.47 0.81 1.59; C -1.56 -0.20 2.25; H -2.16 0.71 2.07; H -2.09 -0.82 2.99; N -1.44 -0.91 0.96; C -1.00 -2.31 1.15; H -0.05 -2.33 1.70; H -1.76 -2.88 1.71; H -0.84 -2.76 0.16; C -2.71 -0.90 0.22; H -3.50 -1.43 0.78; H -3.03 0.14 0.05; H -2.55 -1.37 -0.76; C 3.33 0.98 -3.93; H 3.81 -0.01 -3.90; H 3.94 1.77 -3.49; H 2.92 1.24 -4.91"}]}], "rates": {"°C": [100, 200, 300, 400], "log10_rate_constant_cm3_per_molecule_and_s": {"ωB97M-V": [-18.6, -17.6, -16.8, -16.2], "PW6B95-D3(BJ)": [-17.1, -16.4, -15.8, -15.3], "PBE0-D3(BJ)": [-16.4, -15.8, -15.3, -14.9], "r²SCAN-D4": [-16.0, -15.5, -15.1, -14.7], "range": [2.6, 2.1, 1.7, 1.5]}, "ωB97M-V_log10_chance_per_collision": [-9.4, -8.4, -7.7, -7.1], "ωB97M-V_limited_at_300_°C_by": "a saddle", "ωB97M-V_tunnelling_factor_at_the_highest_saddle": [11.0, 3.9, 2.5, 1.9]}, "doubts": ["Some of these results are doubtful; see the notes after them."], "notes_on_the_results": {"doubts": ["Ni(CH3N(CH3)CHCH(CH3)O)(dmap) mixes spins (⟨S²⟩ is 1.15 in ωB97M-V, for 0.75), so one determinant describes it poorly, and nothing was projected out."]}, "run_times": ["search over shapes, conformers and spins, with the learned potential OrbMol-v2, 2 runs (38 to 39 atoms): 266 to 342 s each on 16 vCPUs (AMD EPYC).", "ωB97X-D3(BJ) relaxations and vibrations, and single points in four functionals, in PySCF (39 atoms): 8,293 s on 32 vCPUs (AMD EPYC).", "search over shapes, conformers and spins, with the learned potential OrbMol-v2, 2 runs (4 to 5 atoms): 9 to 13 s each on 4 vCPUs (AMD EPYC, Intel Xeon).", "ωB97X-D3(BJ) relaxations and vibrations, and single points in four functionals, in PySCF, 2 runs (4 to 5 atoms): 15 to 17 s each on 4 vCPUs (AMD EPYC).", "ωB97X-D3(BJ) relaxations and vibrations, and single points in four functionals, in PySCF (38 atoms): 24,563 s on 16 vCPUs (AMD EPYC).", "search for a reaction's path, with the learned potential OrbMol-v2 (43 atoms): 2,830 s on 16 vCPUs (AMD EPYC).", "ωB97X-D3(BJ) saddle search and vibrations, and single points in four functionals, in PySCF (43 atoms): 20,762 s on 32 vCPUs (Intel Xeon).", "ωB97X-D3(BJ) relaxation of a complex, its vibrations, and single points in four functionals, in PySCF (43 atoms): 19,157 s on 32 vCPUs (AMD EPYC).", "search for a reaction's path, with the learned potential OrbMol-v2 (43 atoms): 1,312 s on 32 vCPUs (Intel Xeon).", "ωB97X-V relaxations and vibrations, and single points in four functionals, in PySCF (38 atoms): 20,431 s on 32 vCPUs (AMD EPYC)."]}